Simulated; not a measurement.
{"series": "On InF₃(01-12), one In atom takes one CO after another", "what_changes": "their number", "about": "These values are gathered from the members' own records, and the series may have further members that aren't given here. A pair of members is compared in the methods that have both. The methods disagree on it if two put it in opposite orders, each by more than any stated margin, and it's otherwise too close to tell if one is within that margin. Signs are counted likewise. A percentage is null where the mean size is within the margin. Agreement between methods doesn't show that they're right.", "quantities": [{"quantity": "the energy to take up the last ligand, in eV", "methods_and_checks": ["A model of a step in thermal atomic layer etching. Materials and reagents are varied systematically, so this pair needn't be a known or workable etch. Each value is the energy of its equation's right side less the left, so a large positive one is a very unfavourable step. What isn't in square brackets is a gas. Each gas is the one written molecule, though some would condense or form dimers, as those of Al and Ga do strongly. Plane-wave PAW DFT, with no zero-point terms. Learned potentials proposed the structures, r²SCAN+rVV10 converged them, and any other method is a single point on those. RPBE has no dispersion term, so can put a state that dispersion binds, as it does a large adsorbed molecule, far too high. This sort of step hasn't been checked against measurements on surfaces. With two or more ligands on the atom, one search alone can miss a far lower form. "], "members": [{"member": "1", "note": "[surface] + CO → [In with 1 CO].", "r²SCAN+rVV10": -0.32, "HSE06-D3(BJ)": -0.25, "rev-vdW-DF2": -0.24, "RPBE": 0.07, "ωB97M-V": -0.25}, {"member": "2", "note": "[In with 1 CO] + CO → [In with 2 CO]. With 2 CO, 1 CO lies under the surface, and no way there was calculated. So that state's energy isn't that of binding on top. In r²SCAN+rVV10 the last CO's uptake costs energy. Only forms that hold it on this In atom were counted, so that state may be a forced one, whose energy includes the cost of opening the site, or a lower form was missed. The bonds that tie the atom to the surface fall from 6 to 5. By a learned potential, the surface with 2 CO on its In atom is metastable by about 1.1 eV.", "r²SCAN+rVV10": 0.83, "HSE06-D3(BJ)": 1.13, "rev-vdW-DF2": 0.95, "RPBE": 1.92, "ωB97M-V": 1.05}], "agreement": {"margin": 0.03, "all methods but RPBE": {"on_each_member's_sign": {"agree": 2, "disagree": 0}, "on_each_pair's_order": {"agree": 1, "disagree": 0}}, "all methods": {"on_each_member's_sign": {"agree": 1, "disagree": 1}, "on_each_pair's_order": {"agree": 1, "disagree": 0}}, "HSE06-D3(BJ) against r²SCAN+rVV10": {"on_each_member's_sign": {"agree": 2, "disagree": 0}, "on_each_pair's_order": {"agree": 1, "disagree": 0}, "mean_difference": 0.185, "mean_absolute_difference_as_percent_of_the_mean_size": 32.2, "mean_absolute_difference_in_changes_between_members_as_percent_of_their_mean_size": 20.0}, "rev-vdW-DF2 against r²SCAN+rVV10": {"on_each_member's_sign": {"agree": 2, "disagree": 0}, "on_each_pair's_order": {"agree": 1, "disagree": 0}, "mean_difference": 0.1, "mean_absolute_difference_as_percent_of_the_mean_size": 17.4, "mean_absolute_difference_in_changes_between_members_as_percent_of_their_mean_size": 3.5}, "ωB97M-V against r²SCAN+rVV10": {"on_each_member's_sign": {"agree": 2, "disagree": 0}, "on_each_pair's_order": {"agree": 1, "disagree": 0}, "mean_difference": 0.145, "mean_absolute_difference_as_percent_of_the_mean_size": 25.2, "mean_absolute_difference_in_changes_between_members_as_percent_of_their_mean_size": 13.0}, "RPBE against r²SCAN+rVV10": {"on_each_member's_sign": {"agree": 1, "disagree": 1}, "on_each_pair's_order": {"agree": 1, "disagree": 0}, "mean_difference": 0.74, "mean_absolute_difference_as_percent_of_the_mean_size": 128.7, "mean_absolute_difference_in_changes_between_members_as_percent_of_their_mean_size": 60.9}}}, {"quantity": "the energy for the atom to leave with its ligands, in eV", "methods_and_checks": ["A model of a step in thermal atomic layer etching. Materials and reagents are varied systematically, so this pair needn't be a known or workable etch. Each value is the energy of its equation's right side less the left, so a large positive one is a very unfavourable step. What isn't in square brackets is a gas. Each gas is the one written molecule, though some would condense or form dimers, as those of Al and Ga do strongly. Plane-wave PAW DFT, with no zero-point terms. Learned potentials proposed the structures, r²SCAN+rVV10 converged them, and any other method is a single point on those. RPBE has no dispersion term, so can put a state that dispersion binds, as it does a large adsorbed molecule, far too high. This sort of step hasn't been checked against measurements on surfaces. With two or more ligands on the atom, one search alone can miss a far lower form. "], "members": [{"member": "1", "note": "[In with 1 CO] → [vacancy] + InF₃(CO).", "r²SCAN+rVV10": 4.62, "HSE06-D3(BJ)": 4.15, "rev-vdW-DF2": 3.63, "RPBE": 2.11, "ωB97M-V": 4.44}, {"member": "2", "note": "[In with 2 CO] → [vacancy] + InF₃(CO)₂. With 2 CO, 1 CO lies under the surface, and no way there was calculated. So that state's energy isn't that of binding on top. In r²SCAN+rVV10 the last CO's uptake costs energy. Only forms that hold it on this In atom were counted, so that state may be a forced one, whose energy includes the cost of opening the site, or a lower form was missed. The bonds that tie the atom to the surface fall from 6 to 5. By a learned potential, the surface with 2 CO on its In atom is metastable by about 1.1 eV.", "r²SCAN+rVV10": 3.33, "HSE06-D3(BJ)": 2.62, "rev-vdW-DF2": 2.32, "RPBE": -0.02, "ωB97M-V": 2.99}], "agreement": {"margin": 0.03, "all methods but RPBE": {"on_each_member's_sign": {"agree": 2, "disagree": 0}, "on_each_pair's_order": {"agree": 1, "disagree": 0}}, "all methods": {"on_each_member's_sign": {"agree": 1, "disagree": 0, "too_close_to_tell": 1}, "on_each_pair's_order": {"agree": 1, "disagree": 0}}, "HSE06-D3(BJ) against r²SCAN+rVV10": {"on_each_member's_sign": {"agree": 2, "disagree": 0}, "on_each_pair's_order": {"agree": 1, "disagree": 0}, "mean_difference": -0.59, "mean_absolute_difference_as_percent_of_the_mean_size": 14.8, "mean_absolute_difference_in_changes_between_members_as_percent_of_their_mean_size": 18.6}, "rev-vdW-DF2 against r²SCAN+rVV10": {"on_each_member's_sign": {"agree": 2, "disagree": 0}, "on_each_pair's_order": {"agree": 1, "disagree": 0}, "mean_difference": -1.0, "mean_absolute_difference_as_percent_of_the_mean_size": 25.2, "mean_absolute_difference_in_changes_between_members_as_percent_of_their_mean_size": 1.6}, "ωB97M-V against r²SCAN+rVV10": {"on_each_member's_sign": {"agree": 2, "disagree": 0}, "on_each_pair's_order": {"agree": 1, "disagree": 0}, "mean_difference": -0.26, "mean_absolute_difference_as_percent_of_the_mean_size": 6.5, "mean_absolute_difference_in_changes_between_members_as_percent_of_their_mean_size": 12.4}, "RPBE against r²SCAN+rVV10": {"on_each_member's_sign": {"agree": 1, "disagree": 0, "too_close_to_tell": 1}, "on_each_pair's_order": {"agree": 1, "disagree": 0}, "mean_difference": -2.93, "mean_absolute_difference_as_percent_of_the_mean_size": 73.7, "mean_absolute_difference_in_changes_between_members_as_percent_of_their_mean_size": 65.1}}}, {"quantity": "the energy of the whole removal from this site, in eV", "methods_and_checks": ["A model of a step in thermal atomic layer etching. Materials and reagents are varied systematically, so this pair needn't be a known or workable etch. Each value is the energy of its equation's right side less the left, so a large positive one is a very unfavourable step. What isn't in square brackets is a gas. Each gas is the one written molecule, though some would condense or form dimers, as those of Al and Ga do strongly. Plane-wave PAW DFT, with no zero-point terms. Learned potentials proposed the structures, r²SCAN+rVV10 converged them, and any other method is a single point on those. RPBE has no dispersion term, so can put a state that dispersion binds, as it does a large adsorbed molecule, far too high. This sort of step hasn't been checked against measurements on surfaces. With two or more ligands on the atom, one search alone can miss a far lower form. "], "members": [{"member": "1", "note": "[surface] + CO → [vacancy] + InF₃(CO).", "r²SCAN+rVV10": 4.3, "HSE06-D3(BJ)": 3.91, "rev-vdW-DF2": 3.39, "RPBE": 2.18, "ωB97M-V": 4.19}, {"member": "2", "note": "[surface] + 2 CO → [vacancy] + InF₃(CO)₂.", "r²SCAN+rVV10": 3.84, "HSE06-D3(BJ)": 3.5, "rev-vdW-DF2": 3.03, "RPBE": 1.96, "ωB97M-V": 3.78}], "agreement": {"margin": 0.03, "all methods but RPBE": {"on_each_member's_sign": {"agree": 2, "disagree": 0}, "on_each_pair's_order": {"agree": 1, "disagree": 0}}, "all methods": {"on_each_member's_sign": {"agree": 2, "disagree": 0}, "on_each_pair's_order": {"agree": 1, "disagree": 0}}, "HSE06-D3(BJ) against r²SCAN+rVV10": {"on_each_member's_sign": {"agree": 2, "disagree": 0}, "on_each_pair's_order": {"agree": 1, "disagree": 0}, "mean_difference": -0.365, "mean_absolute_difference_as_percent_of_the_mean_size": 9.0, "mean_absolute_difference_in_changes_between_members_as_percent_of_their_mean_size": 10.9}, "rev-vdW-DF2 against r²SCAN+rVV10": {"on_each_member's_sign": {"agree": 2, "disagree": 0}, "on_each_pair's_order": {"agree": 1, "disagree": 0}, "mean_difference": -0.86, "mean_absolute_difference_as_percent_of_the_mean_size": 21.1, "mean_absolute_difference_in_changes_between_members_as_percent_of_their_mean_size": 21.7}, "ωB97M-V against r²SCAN+rVV10": {"on_each_member's_sign": {"agree": 2, "disagree": 0}, "on_each_pair's_order": {"agree": 1, "disagree": 0}, "mean_difference": -0.085, "mean_absolute_difference_as_percent_of_the_mean_size": 2.1, "mean_absolute_difference_in_changes_between_members_as_percent_of_their_mean_size": 10.9}, "RPBE against r²SCAN+rVV10": {"on_each_member's_sign": {"agree": 2, "disagree": 0}, "on_each_pair's_order": {"agree": 1, "disagree": 0}, "mean_difference": -2.0, "mean_absolute_difference_as_percent_of_the_mean_size": 49.1, "mean_absolute_difference_in_changes_between_members_as_percent_of_their_mean_size": 52.2}}}, {"quantity": "the energy of the whole removal from the bulk crystal, in eV", "methods_and_checks": ["A model of a step in thermal atomic layer etching. Materials and reagents are varied systematically, so this pair needn't be a known or workable etch. Each value is the energy of its equation's right side less the left, so a large positive one is a very unfavourable step. What isn't in square brackets is a gas. Each gas is the one written molecule, though some would condense or form dimers, as those of Al and Ga do strongly. Plane-wave PAW DFT, with no zero-point terms. Learned potentials proposed the structures, r²SCAN+rVV10 converged them, and any other method is a single point on those. RPBE has no dispersion term, so can put a state that dispersion binds, as it does a large adsorbed molecule, far too high. This sort of step hasn't been checked against measurements on surfaces. With two or more ligands on the atom, one search alone can miss a far lower form. "], "members": [{"member": "1", "note": "[In's share of the crystal] + CO → InF₃(CO).", "r²SCAN+rVV10": 3.11, "HSE06-D3(BJ)": 2.83, "rev-vdW-DF2": 2.48, "RPBE": 1.64, "ωB97M-V": 3.02}, {"member": "2", "note": "[In's share of the crystal] + 2 CO → InF₃(CO)₂.", "r²SCAN+rVV10": 2.65, "HSE06-D3(BJ)": 2.42, "rev-vdW-DF2": 2.12, "RPBE": 1.42, "ωB97M-V": 2.62}], "agreement": {"margin": 0.03, "all methods but RPBE": {"on_each_member's_sign": {"agree": 2, "disagree": 0}, "on_each_pair's_order": {"agree": 1, "disagree": 0}}, "all methods": {"on_each_member's_sign": {"agree": 2, "disagree": 0}, "on_each_pair's_order": {"agree": 1, "disagree": 0}}, "HSE06-D3(BJ) against r²SCAN+rVV10": {"on_each_member's_sign": {"agree": 2, "disagree": 0}, "on_each_pair's_order": {"agree": 1, "disagree": 0}, "mean_difference": -0.255, "mean_absolute_difference_as_percent_of_the_mean_size": 8.9, "mean_absolute_difference_in_changes_between_members_as_percent_of_their_mean_size": 10.9}, "rev-vdW-DF2 against r²SCAN+rVV10": {"on_each_member's_sign": {"agree": 2, "disagree": 0}, "on_each_pair's_order": {"agree": 1, "disagree": 0}, "mean_difference": -0.58, "mean_absolute_difference_as_percent_of_the_mean_size": 20.1, "mean_absolute_difference_in_changes_between_members_as_percent_of_their_mean_size": 21.7}, "ωB97M-V against r²SCAN+rVV10": {"on_each_member's_sign": {"agree": 2, "disagree": 0}, "on_each_pair's_order": {"agree": 1, "disagree": 0}, "mean_difference": -0.06, "mean_absolute_difference_as_percent_of_the_mean_size": 2.1, "mean_absolute_difference_in_changes_between_members_as_percent_of_their_mean_size": 13.0}, "RPBE against r²SCAN+rVV10": {"on_each_member's_sign": {"agree": 2, "disagree": 0}, "on_each_pair's_order": {"agree": 1, "disagree": 0}, "mean_difference": -1.35, "mean_absolute_difference_as_percent_of_the_mean_size": 46.9, "mean_absolute_difference_in_changes_between_members_as_percent_of_their_mean_size": 52.2}}}]}